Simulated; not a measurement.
{"formula": "InSnF7", "space_group": "P2_1/c", "property": "infrared spectrum", "method": {"name": "r²SCAN, from the harmonic vibrations at Γ and the Born charges", "program": "dft", "known_error": "In our tests of r²SCAN on 200 measured infrared and Raman lines of 41 crystals, half of the frequencies were within 1.6% and nine in ten within 7%, soft ones worst, but no intensity was compared with a measurement."}, "notes": ["By symmetry, the optical modes are 27Ag + 27Bg, seen in Raman spectra alone; and 26Au + 25Bu, seen in infrared spectra alone.", "Only a few kinds of bond are examined in naming a mode's motion, so it may also stretch others.", "The lines are at their harmonic, transverse frequencies. Stability away from Γ wasn't calculated. Intensities are areas, averaged over directions and for a mole of the formula as it's written. A relative one has the largest as 100, and is null where symmetry forbids the line. Brackets give the direction of the field that is absorbed. Only the main shares of the kinetic energy are given.", "The values leave out spin–orbit coupling.", "The remaining notes are on the crystal's structure and ground state.", "The gap of a halide in r²SCAN is typically 25 to 35% too narrow, by our tests."], "caution": "Some of these results are doubtful; see the notes after them.", "structure": {"cell": {"a": 8.558, "b": 5.397, "c": 11.665, "beta": 117}, "sites": [["In", "4e", 0.1848, 0.2394, 0.2654], ["Sn", "4e", 0.2699, 0.738, 0.043], ["F", "4e", 0.0136, 0.7449, 0.9478], ["F", "4e", 0.0337, 0.5909, 0.7325], ["F", "4e", 0.26, 0.5368, 0.182], ["F", "4e", 0.2632, 0.0775, 0.4539], ["F", "4e", 0.2796, 0.0262, 0.1497], ["F", "4e", 0.2933, 0.5543, 0.4141], ["F", "4e", 0.4737, 0.2086, 0.3647]], "relaxed_in": "r²SCAN", "starting_structure": "a guess, made by putting other elements into another crystal's structure, and relaxing or resizing it with learned potentials"}, "values": {"infrared_active_lines": 51, "strongest_line_cm-1": 582, "its_intensity_km_per_mol": 376, "total_intensity_km_per_mol": 2278, "highest_polar_longitudinal_frequency_cm-1": 668, "lines": [{"frequency_cm-1": 66, "symmetry": "Ag", "relative_intensity": null, "raman_active": true, "kinetic_energy": "Sn 38%, In 31%, F 31%"}, {"frequency_cm-1": 70, "symmetry": "Bg", "relative_intensity": null, "raman_active": true, "kinetic_energy": "F 77%"}, {"frequency_cm-1": 70, "symmetry": "Au (∥ b)", "relative_intensity": 1, "raman_active": false, "kinetic_energy": "F 77%, Sn 21%"}, {"frequency_cm-1": 71, "symmetry": "Ag", "relative_intensity": null, "raman_active": true, "kinetic_energy": "F 81%"}, {"frequency_cm-1": 74, "symmetry": "Bg", "relative_intensity": null, "raman_active": true, "kinetic_energy": "F 85%"}, {"frequency_cm-1": 81, "symmetry": "Bg", "relative_intensity": null, "raman_active": true, "kinetic_energy": "F 43%, In 28%, Sn 28%"}, {"frequency_cm-1": 85, "symmetry": "Bu (⊥ b)", "relative_intensity": 2, "raman_active": false, "kinetic_energy": "F 61%, Sn 36%"}, {"frequency_cm-1": 96, "symmetry": "Ag", "relative_intensity": null, "raman_active": true, "kinetic_energy": "F 56%, In 30%"}, {"frequency_cm-1": 96, "symmetry": "Bg", "relative_intensity": null, "raman_active": true, "kinetic_energy": "F 64%, In 26%"}, {"frequency_cm-1": 97, "symmetry": "Au (∥ b)", "relative_intensity": 0, "raman_active": false, "kinetic_energy": "F 55%, In 33%"}, {"frequency_cm-1": 114, "symmetry": "Ag", "relative_intensity": null, "raman_active": true, "kinetic_energy": "F 52%, Sn 26%, In 21%"}, {"frequency_cm-1": 116, "symmetry": "Bg", "relative_intensity": null, "raman_active": true, "kinetic_energy": "F 51%, In 32%, Sn 18%"}, {"frequency_cm-1": 119, "symmetry": "Bu (⊥ b)", "relative_intensity": 0, "raman_active": false, "kinetic_energy": "F 86%"}, {"frequency_cm-1": 120, "symmetry": "Bu (⊥ b)", "relative_intensity": 9, "raman_active": false, "kinetic_energy": "F 85%"}, {"frequency_cm-1": 121, "symmetry": "Ag", "relative_intensity": null, "raman_active": true, "kinetic_energy": "F 45%, In 36%, Sn 19%"}, {"frequency_cm-1": 127, "symmetry": "Ag", "relative_intensity": null, "raman_active": true, "kinetic_energy": "F 79%, In 18%"}, {"frequency_cm-1": 129, "symmetry": "Au (∥ b)", "relative_intensity": 5, "raman_active": false, "kinetic_energy": "F 58%, In 25%, Sn 17%"}, {"frequency_cm-1": 132, "symmetry": "Bg", "relative_intensity": null, "raman_active": true, "kinetic_energy": "F 50%, Sn 37%"}, {"frequency_cm-1": 135, "symmetry": "Au (∥ b)", "relative_intensity": 3, "raman_active": false, "kinetic_energy": "F 84%"}, {"frequency_cm-1": 140, "symmetry": "Bu (⊥ b)", "relative_intensity": 0, "raman_active": false, "kinetic_energy": "F 82%"}, {"frequency_cm-1": 144, "symmetry": "Ag", "relative_intensity": null, "raman_active": true, "kinetic_energy": "F 62%, In 22%, Sn 16%"}, {"frequency_cm-1": 144, "symmetry": "Au (∥ b)", "relative_intensity": 2, "raman_active": false, "kinetic_energy": "F 64%, In 21%, Sn 15%"}, {"frequency_cm-1": 147, "symmetry": "Bg", "relative_intensity": null, "raman_active": true, "kinetic_energy": "F 73%, In 22%"}, {"frequency_cm-1": 151, "symmetry": "Ag", "relative_intensity": null, "raman_active": true, "kinetic_energy": "F 91%"}, {"frequency_cm-1": 153, "symmetry": "Bu (⊥ b)", "relative_intensity": 0, "raman_active": false, "kinetic_energy": "F 53%, In 42%"}, {"frequency_cm-1": 155, "symmetry": "Au (∥ b)", "relative_intensity": 2, "raman_active": false, "kinetic_energy": "F 79%, In 17%"}, {"frequency_cm-1": 158, "symmetry": "Ag", "relative_intensity": null, "raman_active": true, "kinetic_energy": "F 65%, In 19%, Sn 16%"}, {"frequency_cm-1": 161, "symmetry": "Bg", "relative_intensity": null, "raman_active": true, "kinetic_energy": "Sn 51%, F 42%"}, {"frequency_cm-1": 166, "symmetry": "Au (∥ b)", "relative_intensity": 12, "raman_active": false, "kinetic_energy": "F 52%, In 33%"}, {"frequency_cm-1": 169, "symmetry": "Bu (⊥ b)", "relative_intensity": 59, "raman_active": false, "kinetic_energy": "F 81%, In 16%"}, {"frequency_cm-1": 172, "symmetry": "Bu (⊥ b)", "relative_intensity": 4, "raman_active": false, "kinetic_energy": "F 69%, Sn 16%"}, {"frequency_cm-1": 175, "symmetry": "Au (∥ b)", "relative_intensity": 0, "raman_active": false, "kinetic_energy": "F 65%, Sn 18%, In 17%"}, {"frequency_cm-1": 176, "symmetry": "Bg", "relative_intensity": null, "raman_active": true, "kinetic_energy": "F 55%, In 28%, Sn 17%"}, {"frequency_cm-1": 177, "symmetry": "Ag", "relative_intensity": null, "raman_active": true, "kinetic_energy": "F 61%, In 20%, Sn 19%"}, {"frequency_cm-1": 177, "symmetry": "Au (∥ b)", "relative_intensity": 18, "raman_active": false, "kinetic_energy": "F 62%, Sn 24%"}, {"frequency_cm-1": 182, "symmetry": "Bu (⊥ b)", "relative_intensity": 8, "raman_active": false, "kinetic_energy": "F 78%"}, {"frequency_cm-1": 183, "symmetry": "Au (∥ b)", "relative_intensity": 0, "raman_active": false, "kinetic_energy": "F 80%, In 16%"}, {"frequency_cm-1": 185, "symmetry": "Ag", "relative_intensity": null, "raman_active": true, "kinetic_energy": "F 87%"}, {"frequency_cm-1": 188, "symmetry": "Bg", "relative_intensity": null, "raman_active": true, "kinetic_energy": "F 82%"}, {"frequency_cm-1": 191, "symmetry": "Bu (⊥ b)", "relative_intensity": 4, "raman_active": false, "kinetic_energy": "F 58%, In 23%, Sn 19%"}, {"frequency_cm-1": 198, "symmetry": "Au (∥ b)", "relative_intensity": 0, "raman_active": false, "kinetic_energy": "F 98%"}, {"frequency_cm-1": 201, "symmetry": "Bu (⊥ b)", "relative_intensity": 19, "raman_active": false, "kinetic_energy": "F 73%, In 27%"}, {"frequency_cm-1": 212, "symmetry": "Bg", "relative_intensity": null, "raman_active": true, "kinetic_energy": "F 86%"}, {"frequency_cm-1": 215, "symmetry": "Ag", "relative_intensity": null, "raman_active": true, "kinetic_energy": "F 90%"}, {"frequency_cm-1": 216, "symmetry": "Bg", "relative_intensity": null, "raman_active": true, "kinetic_energy": "F 83%"}, {"frequency_cm-1": 221, "symmetry": "Bu (⊥ b)", "relative_intensity": 11, "raman_active": false, "kinetic_energy": "F 75%, In 24%"}, {"frequency_cm-1": 223, "symmetry": "Ag", "relative_intensity": null, "raman_active": true, "kinetic_energy": "F 89%"}, {"frequency_cm-1": 225, "symmetry": "Bu (⊥ b)", "relative_intensity": 15, "raman_active": false, "kinetic_energy": "F 78%, Sn 19%"}, {"frequency_cm-1": 230, "symmetry": "Au (∥ b)", "relative_intensity": 10, "raman_active": false, "kinetic_energy": "F 83%"}, {"frequency_cm-1": 231, "symmetry": "Au (∥ b)", "relative_intensity": 4, "raman_active": false, "kinetic_energy": "F 80%"}, {"frequency_cm-1": 235, "symmetry": "Ag", "relative_intensity": null, "raman_active": true, "kinetic_energy": "F 70%, In 24%"}, {"frequency_cm-1": 240, "symmetry": "Au (∥ b)", "relative_intensity": 13, "raman_active": false, "kinetic_energy": "F 58%, In 36%"}, {"frequency_cm-1": 246, "symmetry": "Bu (⊥ b)", "relative_intensity": 16, "raman_active": false, "kinetic_energy": "F 77%, Sn 20%"}, {"frequency_cm-1": 247, "symmetry": "Bg", "relative_intensity": null, "raman_active": true, "kinetic_energy": "F 79%"}, {"frequency_cm-1": 249, "symmetry": "Au (∥ b)", "relative_intensity": 1, "raman_active": false, "kinetic_energy": "F 82%"}, {"frequency_cm-1": 251, "symmetry": "Bg", "relative_intensity": null, "raman_active": true, "kinetic_energy": "F 80%"}, {"frequency_cm-1": 261, "symmetry": "Bg", "relative_intensity": null, "raman_active": true, "kinetic_energy": "F 75%, Sn 18%"}, {"frequency_cm-1": 262, "symmetry": "Au (∥ b)", "relative_intensity": 2, "raman_active": false, "kinetic_energy": "F 80%"}, {"frequency_cm-1": 262, "symmetry": "Ag", "relative_intensity": null, "raman_active": true, "kinetic_energy": "F 84%"}, {"frequency_cm-1": 262, "symmetry": "Bu (⊥ b)", "relative_intensity": 12, "raman_active": false, "kinetic_energy": "F 70%, Sn 20%"}, {"frequency_cm-1": 271, "symmetry": "Bu (⊥ b)", "relative_intensity": 7, "raman_active": false, "kinetic_energy": "F 85%"}, {"frequency_cm-1": 275, "symmetry": "Bg", "relative_intensity": null, "raman_active": true, "kinetic_energy": "F 88%"}, {"frequency_cm-1": 278, "symmetry": "Ag", "relative_intensity": null, "raman_active": true, "kinetic_energy": "F 83%"}, {"frequency_cm-1": 281, "symmetry": "Ag", "relative_intensity": null, "raman_active": true, "kinetic_energy": "F 95%"}, {"frequency_cm-1": 289, "symmetry": "Bg", "relative_intensity": null, "raman_active": true, "kinetic_energy": "F 80%, In 17%"}, {"frequency_cm-1": 290, "symmetry": "Au (∥ b)", "relative_intensity": 0, "raman_active": false, "kinetic_energy": "F 90%"}, {"frequency_cm-1": 292, "symmetry": "Bu (⊥ b)", "relative_intensity": 0, "raman_active": false, "kinetic_energy": "F 79%"}, {"frequency_cm-1": 296, "symmetry": "Bu (⊥ b)", "relative_intensity": 0, "raman_active": false, "kinetic_energy": "F 90%"}, {"frequency_cm-1": 298, "symmetry": "Bg", "relative_intensity": null, "raman_active": true, "kinetic_energy": "F 85%"}, {"frequency_cm-1": 299, "symmetry": "Ag", "relative_intensity": null, "raman_active": true, "kinetic_energy": "F 83%"}, {"frequency_cm-1": 302, "symmetry": "Au (∥ b)", "relative_intensity": 2, "raman_active": false, "kinetic_energy": "F 85%"}, {"frequency_cm-1": 307, "symmetry": "Ag", "relative_intensity": null, "raman_active": true, "kinetic_energy": "F 66%, In 26%"}, {"frequency_cm-1": 307, "symmetry": "Bg", "relative_intensity": null, "raman_active": true, "kinetic_energy": "F 85%"}, {"frequency_cm-1": 316, "symmetry": "Ag", "relative_intensity": null, "raman_active": true, "kinetic_energy": "F 87%"}, {"frequency_cm-1": 326, "symmetry": "Bu (⊥ b)", "relative_intensity": 4, "raman_active": false, "kinetic_energy": "F 98%"}, {"frequency_cm-1": 326, "symmetry": "Au (∥ b)", "relative_intensity": 0, "raman_active": false, "kinetic_energy": "F 87%"}, {"frequency_cm-1": 326, "symmetry": "Bg", "relative_intensity": null, "raman_active": true, "kinetic_energy": "F 95%"}, {"frequency_cm-1": 412, "symmetry": "Ag", "relative_intensity": null, "raman_active": true, "kinetic_energy": "F 94%", "motion": "stretches In–F"}, {"frequency_cm-1": 415, "symmetry": "Au (∥ b)", "relative_intensity": 8, "raman_active": false, "kinetic_energy": "F 93%", "motion": "stretches In–F"}, {"frequency_cm-1": 444, "symmetry": "Ag", "relative_intensity": null, "raman_active": true, "kinetic_energy": "F 100%", "motion": "stretches Sn–F and In–F"}, {"frequency_cm-1": 455, "symmetry": "Bg", "relative_intensity": null, "raman_active": true, "kinetic_energy": "F 98%", "motion": "stretches Sn–F and In–F"}, {"frequency_cm-1": 458, "symmetry": "Au (∥ b)", "relative_intensity": 0, "raman_active": false, "kinetic_energy": "F 98%", "motion": "stretches Sn–F and In–F"}, {"frequency_cm-1": 460, "symmetry": "Bg", "relative_intensity": null, "raman_active": true, "kinetic_energy": "F 96%", "motion": "stretches In–F and Sn–F"}, {"frequency_cm-1": 465, "symmetry": "Bu (⊥ b)", "relative_intensity": 7, "raman_active": false, "kinetic_energy": "F 95%", "motion": "stretches In–F"}, {"frequency_cm-1": 494, "symmetry": "Bu (⊥ b)", "relative_intensity": 5, "raman_active": false, "kinetic_energy": "F 98%", "motion": "stretches In–F and Sn–F"}, {"frequency_cm-1": 500, "symmetry": "Au (∥ b)", "relative_intensity": 3, "raman_active": false, "kinetic_energy": "F 97%", "motion": "stretches Sn–F and In–F"}, {"frequency_cm-1": 504, "symmetry": "Ag", "relative_intensity": null, "raman_active": true, "kinetic_energy": "F 99%", "motion": "stretches In–F and Sn–F"}, {"frequency_cm-1": 506, "symmetry": "Bg", "relative_intensity": null, "raman_active": true, "kinetic_energy": "F 96%", "motion": "stretches In–F"}, {"frequency_cm-1": 534, "symmetry": "Bu (⊥ b)", "relative_intensity": 10, "raman_active": false, "kinetic_energy": "F 84%, Sn 16%", "motion": "stretches Sn–F"}, {"frequency_cm-1": 534, "symmetry": "Ag", "relative_intensity": null, "raman_active": true, "kinetic_energy": "F 84%, Sn 16%", "motion": "stretches Sn–F"}, {"frequency_cm-1": 540, "symmetry": "Au (∥ b)", "relative_intensity": 33, "raman_active": false, "kinetic_energy": "F 86%", "motion": "stretches Sn–F"}, {"frequency_cm-1": 543, "symmetry": "Bg", "relative_intensity": null, "raman_active": true, "kinetic_energy": "F 82%, Sn 18%", "motion": "stretches Sn–F"}, {"frequency_cm-1": 559, "symmetry": "Bu (⊥ b)", "relative_intensity": 97, "raman_active": false, "kinetic_energy": "F 87%", "motion": "stretches Sn–F and In–F"}, {"frequency_cm-1": 560, "symmetry": "Ag", "relative_intensity": null, "raman_active": true, "kinetic_energy": "F 84%, Sn 16%", "motion": "stretches Sn–F"}, {"frequency_cm-1": 568, "symmetry": "Bg", "relative_intensity": null, "raman_active": true, "kinetic_energy": "F 85%", "motion": "stretches Sn–F"}, {"frequency_cm-1": 570, "symmetry": "Au (∥ b)", "relative_intensity": 77, "raman_active": false, "kinetic_energy": "F 86%", "motion": "stretches Sn–F"}, {"frequency_cm-1": 581, "symmetry": "Ag", "relative_intensity": null, "raman_active": true, "kinetic_energy": "F 83%, Sn 17%", "motion": "stretches Sn–F"}, {"frequency_cm-1": 582, "symmetry": "Bu (⊥ b)", "relative_intensity": 100, "raman_active": false, "kinetic_energy": "F 85%", "motion": "stretches Sn–F"}, {"frequency_cm-1": 590, "symmetry": "Bu (⊥ b)", "relative_intensity": 12, "raman_active": false, "kinetic_energy": "F 98%", "motion": "stretches Sn–F and In–F"}, {"frequency_cm-1": 615, "symmetry": "Au (∥ b)", "relative_intensity": 0, "raman_active": false, "kinetic_energy": "F 97%", "motion": "stretches Sn–F and In–F"}, {"frequency_cm-1": 619, "symmetry": "Bu (⊥ b)", "relative_intensity": 4, "raman_active": false, "kinetic_energy": "F 100%", "motion": "stretches Sn–F and In–F"}, {"frequency_cm-1": 629, "symmetry": "Bg", "relative_intensity": null, "raman_active": true, "kinetic_energy": "F 98%", "motion": "stretches In–F and Sn–F"}, {"frequency_cm-1": 648, "symmetry": "Ag", "relative_intensity": null, "raman_active": true, "kinetic_energy": "F 99%", "motion": "stretches Sn–F and In–F"}, {"frequency_cm-1": 652, "symmetry": "Bg", "relative_intensity": null, "raman_active": true, "kinetic_energy": "F 87%", "motion": "stretches Sn–F and In–F"}, {"frequency_cm-1": 668, "symmetry": "Au (∥ b)", "relative_intensity": 0, "raman_active": false, "kinetic_energy": "F 86%", "motion": "stretches Sn–F and In–F"}]}, "ground_state": {"method": "r²SCAN", "program": "dft", "energy_above_hull_meV_per_atom": 0, "magnetic_order": "none"}, "notes_on_the_results": {"notes": ["The second strongest line, at 559 cm⁻¹, is 97% as strong as the strongest, so a small error could make them change places.", "The Born charges, as means over directions and each element's atoms, are 3.63 for In, 3.94 for Sn and −1.08 for F. A line's dipole needn't follow from the mean Born charges, since their principal values run from −2.07 to −0.67 for F."]}, "run_times": {"this_property": ["r²SCAN DFPT Γ-point phonons, permittivity and Born charges with their ground state (36 atoms, 24 k-points, further k-points of its own for the field's response): 2.5 min on 16 vCPUs (Intel Xeon)."]}}